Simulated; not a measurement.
{"series": "Thermal ALD on NiSi₂(111) with SiH2Cl2", "what_changes": "the metal's precursor", "about": "These values are gathered from the members' own records, and the series may have further members that aren't given here. A pair of members is compared in the methods that have both. The methods disagree on it if two put it in opposite orders, each by more than any stated margin, and it's otherwise too close to tell if one is within that margin. Signs are counted likewise. A percentage is null where the mean size is within the margin. Agreement between methods doesn't show that they're right.", "quantities": [{"quantity": "the lowest temperature at which the film grows, limited or not, in K", "methods_and_checks": ["Our own mean-field simulations of thermal ALD on one face of the film, every 25 °C from 50 to 650 °C, with rate constants from plane-wave DFT: rev-vdW-DF2's structures and vibrations, and each functional's single points. Doses are 10 Pa of the precursor for 2 s and 100 Pa of each co-reactant for 10 s. optB88-vdW is close kin to rev-vdW-DF2, and RPBE has no dispersion, which can give a molecule a false barrier to landing. The model has only the film's own surface and buries free carbon only where a quantity says so, so it can miss the decomposition that ends a real window. It assumes that by-products never return, so that an uphill cycle can run, that a dose of Si or B limits itself, and that just one layer of a compound film can react in a cycle, and mixes freely. It also assumes that H and a co-reactant's own species don't crowd the precursor's, though in DFT's layers they do. Many windows rest on that, so a note gives rev-vdW-DF2's value with shared crowding where it differs. Each cycle has its own list of steps, whose choice can change a carbon-bearing precursor's growth hundreds of times, and decide whether there is any. A full layer can jam, since a step's products need their whole size in it, which can give a false lack of growth. Growth can be very sensitive to those sizes: making one residue 7% smaller cut one cycle's a hundredfold, and giving fragments that differ only in H their own sizes, in place of one, moved some onsets by over 200 K, in several functionals alike. Growth counts as the film's where it's near its composition, the precursor doesn't go on depositing with its residues, and no one foreign solid stays favoured, with over one atom a nm² of its foreign elements on the face, through all the doses (in unlimited growth, the precursor's) of the last cycle, or of most of the last ones where they swing. One usually is after some dose, so a real film may be impure. Growth doesn't count as self-limited where a longer dose of the precursor, or of a co-reactant with Al or Zn, was found to raise the deposit steeply, to several layers. All four functionals put every checked deposition from a halide, a carbonyl or RuO4 too far uphill, by about half of its enthalpy's mean size, so a lack of growth, or etching, may be false even where they agree. This model missed our pass mark against published processes (70% of each outcome right, and temperatures within 50 K, better than guessing their median and 75% in order). So did an earlier version, whose cases guided its changes. It ran at its own doses, on flat faces, and is fitted to no case, but wasn't built blind to any. Growth counted, self-limited or not, at any temperature that the paper tried, unless one foreign solid stayed favoured. The figures are rev-vdW-DF2's. Its new cases are too few for a pass. Of 6 processes that grew the metal, it grew it in 3, but all of those are just old cases with one more dose. In 6 that grew an oxide or a nitride, it grew no metal, but nothing else either. For 7 precursors, its temperatures of decomposition were a mean 219 K from the published ones (42% of the absolute temperature; +162 K with its sign), or 120 K (23%; +40 K) if their carbon can become graphite, against 85 K for guessing their median. Many of the published ones are only upper bounds, and one is disputed. On the old cases, which are no test of the changes, it grew the metal in 19 of the 24 that did (RPBE in 4, and rev-vdW-DF2 in 2 if every adsorbate crowds every other), and wrongly in 3 of the 11 that didn't. It was off by 78 K (16%; +58 K) in 18 lowest reported temperatures of growth, against 47 K for guessing, and by 267 K (50%; +255 K) in 8 of decomposition, or 126 K (24%; +37 K) with graphite, against 86 K. Temperatures outside 50 to 650 °C count as those ends, and without graphite 9 of the 15 precursors didn't decompose below 650 °C. Most of the processes that grew the metal burn the ligands of Ru, Rh or Ir, and none confirms the model's growth from a chloride, or of a silicide or an aluminide. The model also missed our pass mark on published processes for Co, Cu, Ni, Pt, W and four nitrides, with no silicide or aluminide among them. They were listed beforehand, but the model was then changed after runs on closely related cycles, and a few weren't calculated. In rev-vdW-DF2 it grew the metal in 13 of 15 that did (7 if every adsorbate crowds every other, and 4 in RPBE), though two of those were only a Cu precursor's own decomposition. The count stayed at 13 until more of nitrogen's steps were added, which made it 14, but that came after these results had been seen, so the gain is no test. It grew the metal in just 2 of 12 more that had been set aside as poorer tests. It grew a conducting nitride in 2 of 10 that did, and only from 450 °C. Of 28 that gave an oxide, another nitride or nothing, it wrongly grew the conductor in 11 (4 with that crowding), and nothing in 14. With O₂ or O₃ as the only co-reactant, all 12 processes of Co, Cu, Ni and W really gave oxides, but it gave the metal in 7. It was off by a mean 122 K (23% of the absolute temperature; +89 K with its sign) in 11 lowest reported temperatures of growth, most of all on the nitrides, against 79 K for guessing their median. In 11 temperatures of decomposition, many only bounds and none on Cu or Ni, it was off by 264 K (51%; +264 K), or 135 K (26%; +84 K) with graphite, against 66 K. Those figures count as 650 °C the 2 that didn't grow below that, and the 7 that didn't decompose (1 with graphite)."], "members": [{"member": "Ni(CH2CHCH2)2", "note": "None up to 923 K in rev-vdW-DF2, r²SCAN+rVV10, optB88-vdW and RPBE. Any metal from the precursor by itself grows at this compound face's rates, though it would soon cover the face, so such growth may be false. The precursor's carbon has no sink in the model's main runs, so any that stays shuts the face, and limits the growth by assumption. A lack of deposition by the precursor alone, or a window's upper end, is therefore no sign that it's stable. In the other limit, if its carbon can also become graphite with no barrier, which may be too easy, the precursor alone first goes on depositing at 250 °C in rev-vdW-DF2. Only bare C atoms and chains become graphite, so any other fragments can jam the face, and delay that by over 100 K. Growth counts as self-limited at 300 °C in optB88-vdW, though it's unlimited at a lower temperature. Only thresholds tell the two apart, so it may still rise in step with the dose. At 225 °C in RPBE, where no growth is given, Ni starts to deposit within 200 more cycles, though perhaps not as the pure film. A functional was run so long at one temperature at most, so growth may start late at others too. Near or below the simulated amounts of Ni*, CH2CHCH2* and Cl*, DFT's layers rebuild the face or react, so their saturation is unsure, and a real face may go on reacting."}, {"member": "Ni(CH2CHCH2)Cp", "note": "None up to 923 K in r²SCAN+rVV10 and RPBE. The cycles already deposit from 723 K in rev-vdW-DF2 (solid SiC), 773 K in r²SCAN+rVV10 (solid SiC) and 723 K in optB88-vdW (solid SiC), and only the favouring of that solid keeps this from counting. How much of it would form wasn't calculated. Any metal from the precursor by itself grows at this compound face's rates, though it would soon cover the face, so such growth may be false. The precursor's carbon has no sink in the model's main runs, so any that stays shuts the face, and limits the growth by assumption. A lack of deposition by the precursor alone, or a window's upper end, is therefore no sign that it's stable. In the other limit, if its carbon can also become graphite with no barrier, which may be too easy, the precursor alone first goes on depositing at 550 °C in rev-vdW-DF2. Only bare C atoms and chains become graphite, so any other fragments can jam the face, and delay that by over 100 K. Near or below the simulated amounts of Cl*, DFT's layers rebuild the face or react, so their saturation is unsure, and a real face may go on reacting.", "rev-vdW-DF2": 923.0, "optB88-vdW": 923.0}, {"member": "Ni(CO)4", "note": "None up to 923 K in RPBE. With shared crowding, none. Any metal from the precursor by itself grows at this compound face's rates, though it would soon cover the face, so such growth may be false. The precursor's carbon has no sink in the model's main runs, so any that stays shuts the face, and limits the growth by assumption. A lack of deposition by the precursor alone, or a window's upper end, is therefore no sign that it's stable. In the other limit, if its carbon can also become graphite with no barrier, which may be too easy, the precursor alone first goes on depositing at 275 °C in rev-vdW-DF2. Only bare C atoms and chains become graphite, so any other fragments can jam the face, and delay that by over 100 K. Near or below the simulated amounts of Ni* and Cl*, DFT's layers rebuild the face or react, so their saturation is unsure, and a real face may go on reacting.", "r²SCAN+rVV10": 848.0, "optB88-vdW": 723.0}, {"member": "Ni(EtCp)2", "note": "None up to 923 K in rev-vdW-DF2, r²SCAN+rVV10, optB88-vdW and RPBE. The cycles already deposit from 773 K in r²SCAN+rVV10 (solid SiC), and only the favouring of that solid keeps this from counting. How much of it would form wasn't calculated. Any metal from the precursor by itself grows at this compound face's rates, though it would soon cover the face, so such growth may be false. The precursor's carbon has no sink in the model's main runs, so any that stays shuts the face, and limits the growth by assumption. A lack of deposition by the precursor alone, or a window's upper end, is therefore no sign that it's stable. In the other limit, if its carbon can also become graphite with no barrier, which may be too easy, the precursor alone first goes on depositing at 150 °C in rev-vdW-DF2. Only bare C atoms and chains become graphite, so any other fragments can jam the face, and delay that by over 100 K. Growth counts as self-limited at 500 °C in r²SCAN+rVV10, though it's unlimited at a lower temperature. Only thresholds tell the two apart, so it may still rise in step with the dose. At 100 °C in optB88-vdW, where no growth is given, Ni starts to deposit within 200 more cycles, though perhaps not as the pure film. A functional was run so long at one temperature at most, so growth may start late at others too. Near or below the simulated amounts of Ni* and Cl*, DFT's layers rebuild the face or react, so their saturation is unsure, and a real face may go on reacting."}, {"member": "Ni(Me-amd)2", "note": "None up to 923 K in rev-vdW-DF2, r²SCAN+rVV10, optB88-vdW and RPBE. Any metal from the precursor by itself grows at this compound face's rates, though it would soon cover the face, so such growth may be false. As the precursor lands, a ligand already lets go of much of its hold on the metal, so its binding includes that, and its first barriers aren't those of the whole molecule. Whether a search finds such a form is partly chance, and can make similar precursors' binding differ by over 2 eV. The precursor's carbon has no sink in the model's main runs, so any that stays shuts the face, and limits the growth by assumption. A lack of deposition by the precursor alone, or a window's upper end, is therefore no sign that it's stable. In the other limit, if its carbon can also become graphite with no barrier, which may be too easy, the precursor alone first goes on depositing at 325 °C in rev-vdW-DF2. Only bare C atoms and chains become graphite, so any other fragments can jam the face, and delay that by over 100 K. Only thresholds tell the two apart, so it may still rise in step with the dose. In rev-vdW-DF2 at 400 °C a dose converts or removes nearly all of the main solid in the one layer within reach, so with a deeper reach it might go on. Near or below the simulated amounts of Ni* and Cl*, DFT's layers rebuild the face or react, so their saturation is unsure, and a real face may go on reacting."}, {"member": "Ni(PF3)4", "note": "None up to 923 K in rev-vdW-DF2, r²SCAN+rVV10, optB88-vdW and RPBE."}, {"member": "Ni(acac)2", "note": "None up to 923 K in rev-vdW-DF2, r²SCAN+rVV10, optB88-vdW and RPBE. The precursor's carbon has no sink in the model's main runs, so any that stays shuts the face, and limits the growth by assumption. A lack of deposition by the precursor alone, or a window's upper end, is therefore no sign that it's stable. In the other limit, if its carbon can also become graphite with no barrier, which may be too easy, the precursor alone still stops up to 650 °C in rev-vdW-DF2. Other residues, or fragments that don't reach bare C, can still shut the face, so that is no sign of stability either. Near or below the simulated amounts of Cl* and O*, DFT's layers rebuild the face or react, so their saturation is unsure, and a real face may go on reacting."}, {"member": "Ni(dmap)2", "note": "None up to 923 K in rev-vdW-DF2, r²SCAN+rVV10, optB88-vdW and RPBE. The cycles already deposit from 823 K in rev-vdW-DF2 (solid SiO2), 848 K in r²SCAN+rVV10 (solid SiO2) and 848 K in optB88-vdW (solid SiO2), and only the favouring of that solid keeps this from counting. How much of it would form wasn't calculated. Any metal from the precursor by itself grows at this compound face's rates, though it would soon cover the face, so such growth may be false. The precursor's carbon has no sink in the model's main runs, so any that stays shuts the face, and limits the growth by assumption. A lack of deposition by the precursor alone, or a window's upper end, is therefore no sign that it's stable. In the other limit, if its carbon can also become graphite with no barrier, which may be too easy, the precursor alone still stops up to 650 °C in rev-vdW-DF2. Other residues, or fragments that don't reach bare C, can still shut the face, so that is no sign of stability either. Near or below the simulated amounts of Cl* and O*, DFT's layers rebuild the face or react, so their saturation is unsure, and a real face may go on reacting."}, {"member": "Ni(iPr-amd)2", "note": "None up to 923 K in rev-vdW-DF2, r²SCAN+rVV10, optB88-vdW and RPBE. How much of it would form wasn't calculated. Any metal from the precursor by itself grows at this compound face's rates, though it would soon cover the face, so such growth may be false. As the precursor lands, a ligand already lets go of much of its hold on the metal, so its binding includes that, and its first barriers aren't those of the whole molecule. Whether a search finds such a form is partly chance, and can make similar precursors' binding differ by over 2 eV. The precursor's carbon has no sink in the model's main runs, so any that stays shuts the face, and limits the growth by assumption. A lack of deposition by the precursor alone, or a window's upper end, is therefore no sign that it's stable. Only bare C atoms and chains become graphite, so any other fragments can jam the face, and delay that by over 100 K. "}, {"member": "Ni(iPr-dad)2", "note": "None up to 923 K in r²SCAN+rVV10, optB88-vdW and RPBE. With shared crowding, none. How much of it would form wasn't calculated. Any metal from the precursor by itself grows at this compound face's rates, though it would soon cover the face, so such growth may be false. The precursor's carbon has no sink in the model's main runs, so any that stays shuts the face, and limits the growth by assumption. A lack of deposition by the precursor alone, or a window's upper end, is therefore no sign that it's stable. In the other limit, if its carbon can also become graphite with no barrier, which may be too easy, the precursor alone first goes on depositing at 400 °C in rev-vdW-DF2. Only bare C atoms and chains become graphite, so any other fragments can jam the face, and delay that by over 100 K. Near or below the simulated amounts of Cl*, DFT's layers rebuild the face or react, so their saturation is unsure, and a real face may go on reacting.", "rev-vdW-DF2": 898.0}, {"member": "Ni(tmeda)Cl2", "note": "None up to 923 K in RPBE. With shared crowding, 848 K. Any metal from the precursor by itself grows at this compound face's rates, though it would soon cover the face, so such growth may be false. The precursor's carbon has no sink in the model's main runs, so any that stays shuts the face, and limits the growth by assumption. A lack of deposition by the precursor alone, or a window's upper end, is therefore no sign that it's stable. In the other limit, if its carbon can also become graphite with no barrier, which may be too easy, the precursor alone first goes on depositing at 575 °C in rev-vdW-DF2. Only bare C atoms and chains become graphite, so any other fragments can jam the face, and delay that by over 100 K. Each functional takes free Ni(tmeda)Cl2 at its own lowest spin, with 0 unpaired electrons in rev-vdW-DF2, but 2 in r²SCAN+rVV10 and 2 in RPBE. On the face they all began from rev-vdW-DF2's spin, so one that favours another may bind it too weakly, by up to several tenths of an eV. In rev-vdW-DF2 at 250 to 400 °C a dose converts or removes nearly all of the main solid in the one layer within reach, so with a deeper reach it might go on. Near or below the simulated amounts of Ni* and Cl*, DFT's layers rebuild the face or react, so their saturation is unsure, and a real face may go on reacting.", "optB88-vdW": 698.0}, {"member": "NiCl2", "note": "None up to 923 K in RPBE. With shared crowding, none. For this halide the functionals may err downhill. rev-vdW-DF2's enthalpy of NiCl2(g) → Ni(s) + Cl2(g) at 25 °C is 0.29 eV, 63% under CCSD(T)'s 0.78 (which uses the metal's measured sublimation), and optB88-vdW's is near it. So their growth, above all by the precursor alone, may be false or begin too cold. Any metal from the precursor by itself grows at this compound face's rates, though it would soon cover the face, so such growth may be false. In rev-vdW-DF2 NiCl2's dose is over 10,000 times its vapour pressure at 50 to 275 °C, so it would probably just condense there. The model doesn't let it, so any growth there may be false. Whether the film grows up to 400 °C in rev-vdW-DF2 is reversed if a metal atom can join or leave the film with one halogen, as at a kink. In rev-vdW-DF2 at 275 to 400 °C a dose converts or removes nearly all of the main solid in the one layer within reach, so with a deeper reach it might go on. Near or below the simulated amounts of Ni* and Cl*, DFT's layers rebuild the face or react, so their saturation is unsure, and a real face may go on reacting.", "r²SCAN+rVV10": 698.0, "optB88-vdW": 723.0}, {"member": "NiCp(NO)", "note": "None up to 923 K in rev-vdW-DF2, r²SCAN+rVV10, optB88-vdW and RPBE. The cycles already deposit from 848 K in rev-vdW-DF2 (solid SiO2) and 873 K in r²SCAN+rVV10 (solid SiO2), and only the favouring of that solid keeps this from counting. How much of it would form wasn't calculated. Any metal from the precursor by itself grows at this compound face's rates, though it would soon cover the face, so such growth may be false. The precursor's carbon has no sink in the model's main runs, so any that stays shuts the face, and limits the growth by assumption. A lack of deposition by the precursor alone, or a window's upper end, is therefore no sign that it's stable. In the other limit, if its carbon can also become graphite with no barrier, which may be too easy, the precursor alone still stops up to 650 °C in rev-vdW-DF2. Other residues, or fragments that don't reach bare C, can still shut the face, so that is no sign of stability either. Near or below the simulated amounts of Cl*, N* and O*, DFT's layers rebuild the face or react, so their saturation is unsure, and a real face may go on reacting."}, {"member": "NiCp2", "note": "None up to 923 K in r²SCAN+rVV10 and RPBE. The cycles already deposit from 698 K in rev-vdW-DF2 (solid SiC), 748 K in r²SCAN+rVV10 (solid C) and 698 K in optB88-vdW (solid SiC), and only the favouring of that solid keeps this from counting. How much of it would form wasn't calculated. Any metal from the precursor by itself grows at this compound face's rates, though it would soon cover the face, so such growth may be false. The precursor's carbon has no sink in the model's main runs, so any that stays shuts the face, and limits the growth by assumption. A lack of deposition by the precursor alone, or a window's upper end, is therefore no sign that it's stable. In the other limit, if its carbon can also become graphite with no barrier, which may be too easy, the precursor alone first goes on depositing at 625 °C in rev-vdW-DF2. Only bare C atoms and chains become graphite, so any other fragments can jam the face, and delay that by over 100 K. Near or below the simulated amounts of Cl*, DFT's layers rebuild the face or react, so their saturation is unsure, and a real face may go on reacting.", "rev-vdW-DF2": 923.0, "optB88-vdW": 923.0}]}, {"quantity": "the lowest temperature at which the precursor by itself goes on depositing its metal, or a carbide, nitride, oxide or phosphide of it, in K", "methods_and_checks": ["Our own mean-field simulations of thermal ALD on one face of the film, every 25 °C from 50 to 650 °C, with rate constants from plane-wave DFT: rev-vdW-DF2's structures and vibrations, and each functional's single points. Doses are 10 Pa of the precursor for 2 s and 100 Pa of each co-reactant for 10 s. optB88-vdW is close kin to rev-vdW-DF2, and RPBE has no dispersion, which can give a molecule a false barrier to landing. The model has only the film's own surface and buries free carbon only where a quantity says so, so it can miss the decomposition that ends a real window. It assumes that by-products never return, so that an uphill cycle can run, that a dose of Si or B limits itself, and that just one layer of a compound film can react in a cycle, and mixes freely. It also assumes that H and a co-reactant's own species don't crowd the precursor's, though in DFT's layers they do. Many windows rest on that, so a note gives rev-vdW-DF2's value with shared crowding where it differs. Each cycle has its own list of steps, whose choice can change a carbon-bearing precursor's growth hundreds of times, and decide whether there is any. A full layer can jam, since a step's products need their whole size in it, which can give a false lack of growth. Growth can be very sensitive to those sizes: making one residue 7% smaller cut one cycle's a hundredfold, and giving fragments that differ only in H their own sizes, in place of one, moved some onsets by over 200 K, in several functionals alike. Growth counts as the film's where it's near its composition, the precursor doesn't go on depositing with its residues, and no one foreign solid stays favoured, with over one atom a nm² of its foreign elements on the face, through all the doses (in unlimited growth, the precursor's) of the last cycle, or of most of the last ones where they swing. One usually is after some dose, so a real film may be impure. Growth doesn't count as self-limited where a longer dose of the precursor, or of a co-reactant with Al or Zn, was found to raise the deposit steeply, to several layers. All four functionals put every checked deposition from a halide, a carbonyl or RuO4 too far uphill, by about half of its enthalpy's mean size, so a lack of growth, or etching, may be false even where they agree. This model missed our pass mark against published processes (70% of each outcome right, and temperatures within 50 K, better than guessing their median and 75% in order). So did an earlier version, whose cases guided its changes. It ran at its own doses, on flat faces, and is fitted to no case, but wasn't built blind to any. Growth counted, self-limited or not, at any temperature that the paper tried, unless one foreign solid stayed favoured. The figures are rev-vdW-DF2's. Its new cases are too few for a pass. Of 6 processes that grew the metal, it grew it in 3, but all of those are just old cases with one more dose. In 6 that grew an oxide or a nitride, it grew no metal, but nothing else either. For 7 precursors, its temperatures of decomposition were a mean 219 K from the published ones (42% of the absolute temperature; +162 K with its sign), or 120 K (23%; +40 K) if their carbon can become graphite, against 85 K for guessing their median. Many of the published ones are only upper bounds, and one is disputed. On the old cases, which are no test of the changes, it grew the metal in 19 of the 24 that did (RPBE in 4, and rev-vdW-DF2 in 2 if every adsorbate crowds every other), and wrongly in 3 of the 11 that didn't. It was off by 78 K (16%; +58 K) in 18 lowest reported temperatures of growth, against 47 K for guessing, and by 267 K (50%; +255 K) in 8 of decomposition, or 126 K (24%; +37 K) with graphite, against 86 K. Temperatures outside 50 to 650 °C count as those ends, and without graphite 9 of the 15 precursors didn't decompose below 650 °C. Most of the processes that grew the metal burn the ligands of Ru, Rh or Ir, and none confirms the model's growth from a chloride, or of a silicide or an aluminide. The model also missed our pass mark on published processes for Co, Cu, Ni, Pt, W and four nitrides, with no silicide or aluminide among them. They were listed beforehand, but the model was then changed after runs on closely related cycles, and a few weren't calculated. In rev-vdW-DF2 it grew the metal in 13 of 15 that did (7 if every adsorbate crowds every other, and 4 in RPBE), though two of those were only a Cu precursor's own decomposition. The count stayed at 13 until more of nitrogen's steps were added, which made it 14, but that came after these results had been seen, so the gain is no test. It grew the metal in just 2 of 12 more that had been set aside as poorer tests. It grew a conducting nitride in 2 of 10 that did, and only from 450 °C. Of 28 that gave an oxide, another nitride or nothing, it wrongly grew the conductor in 11 (4 with that crowding), and nothing in 14. With O₂ or O₃ as the only co-reactant, all 12 processes of Co, Cu, Ni and W really gave oxides, but it gave the metal in 7. It was off by a mean 122 K (23% of the absolute temperature; +89 K with its sign) in 11 lowest reported temperatures of growth, most of all on the nitrides, against 79 K for guessing their median. In 11 temperatures of decomposition, many only bounds and none on Cu or Ni, it was off by 264 K (51%; +264 K), or 135 K (26%; +84 K) with graphite, against 66 K. Those figures count as 650 °C the 2 that didn't grow below that, and the 7 that didn't decompose (1 with graphite)."], "members": [{"member": "Ni(CH2CHCH2)2", "note": "Any metal from the precursor by itself grows at this compound face's rates, though it would soon cover the face, so such growth may be false. The precursor's carbon has no sink in the model's main runs, so any that stays shuts the face, and limits the growth by assumption. A lack of deposition by the precursor alone, or a window's upper end, is therefore no sign that it's stable. In the other limit, if its carbon can also become graphite with no barrier, which may be too easy, the precursor alone first goes on depositing at 250 °C in rev-vdW-DF2. Only bare C atoms and chains become graphite, so any other fragments can jam the face, and delay that by over 100 K. Near or below the simulated amounts of Ni* and CH2CHCH2*, DFT's layers rebuild the face or react, so their saturation is unsure, and a real face may go on reacting.", "rev-vdW-DF2": 523.0, "r²SCAN+rVV10": 523.0, "optB88-vdW": 523.0, "RPBE": 498.0}, {"member": "Ni(CH2CHCH2)Cp", "note": "No temperature can be given in RPBE. With shared crowding, 823 K. Any metal from the precursor by itself grows at this compound face's rates, though it would soon cover the face, so such growth may be false. The precursor's carbon has no sink in the model's main runs, so any that stays shuts the face, and limits the growth by assumption. A lack of deposition by the precursor alone, or a window's upper end, is therefore no sign that it's stable. In the other limit, if its carbon can also become graphite with no barrier, which may be too easy, the precursor alone first goes on depositing at 550 °C in rev-vdW-DF2. Only bare C atoms and chains become graphite, so any other fragments can jam the face, and delay that by over 100 K.", "rev-vdW-DF2": 873.0, "r²SCAN+rVV10": 898.0, "optB88-vdW": 873.0}, {"member": "Ni(CO)4", "note": "No temperature can be given in RPBE. With shared crowding, none. Any metal from the precursor by itself grows at this compound face's rates, though it would soon cover the face, so such growth may be false. The precursor's carbon has no sink in the model's main runs, so any that stays shuts the face, and limits the growth by assumption. A lack of deposition by the precursor alone, or a window's upper end, is therefore no sign that it's stable. In the other limit, if its carbon can also become graphite with no barrier, which may be too easy, the precursor alone first goes on depositing at 275 °C in rev-vdW-DF2. Only bare C atoms and chains become graphite, so any other fragments can jam the face, and delay that by over 100 K. Near or below the simulated amounts of Ni*, DFT's layers rebuild the face or react, so their saturation is unsure, and a real face may go on reacting.", "optB88-vdW": 498.0}, {"member": "Ni(EtCp)2", "note": "No temperature can be given in RPBE. With shared crowding, none. Any metal from the precursor by itself grows at this compound face's rates, though it would soon cover the face, so such growth may be false. The precursor's carbon has no sink in the model's main runs, so any that stays shuts the face, and limits the growth by assumption. A lack of deposition by the precursor alone, or a window's upper end, is therefore no sign that it's stable. In the other limit, if its carbon can also become graphite with no barrier, which may be too easy, the precursor alone first goes on depositing at 150 °C in rev-vdW-DF2. Only bare C atoms and chains become graphite, so any other fragments can jam the face, and delay that by over 100 K. Near or below the simulated amounts of Ni*, DFT's layers rebuild the face or react, so their saturation is unsure, and a real face may go on reacting.", "rev-vdW-DF2": 423.0, "optB88-vdW": 398.0}, {"member": "Ni(Me-amd)2", "note": "With shared crowding, 748 K. Any metal from the precursor by itself grows at this compound face's rates, though it would soon cover the face, so such growth may be false. As the precursor lands, a ligand already lets go of much of its hold on the metal, so its binding includes that, and its first barriers aren't those of the whole molecule. Whether a search finds such a form is partly chance, and can make similar precursors' binding differ by over 2 eV. The precursor's carbon has no sink in the model's main runs, so any that stays shuts the face, and limits the growth by assumption. A lack of deposition by the precursor alone, or a window's upper end, is therefore no sign that it's stable. In the other limit, if its carbon can also become graphite with no barrier, which may be too easy, the precursor alone first goes on depositing at 325 °C in rev-vdW-DF2. Only bare C atoms and chains become graphite, so any other fragments can jam the face, and delay that by over 100 K. Near or below the simulated amounts of Ni*, DFT's layers rebuild the face or react, so their saturation is unsure, and a real face may go on reacting."}, {"member": "Ni(PF3)4", "note": "None up to 923 K in rev-vdW-DF2, r²SCAN+rVV10, optB88-vdW and RPBE."}, {"member": "Ni(acac)2", "note": "No temperature can be given in rev-vdW-DF2, r²SCAN+rVV10, optB88-vdW and RPBE. The precursor's carbon has no sink in the model's main runs, so any that stays shuts the face, and limits the growth by assumption. A lack of deposition by the precursor alone, or a window's upper end, is therefore no sign that it's stable. In the other limit, if its carbon can also become graphite with no barrier, which may be too easy, the precursor alone still stops up to 650 °C in rev-vdW-DF2. Other residues, or fragments that don't reach bare C, can still shut the face, so that is no sign of stability either. Near or below the simulated amounts of O*, DFT's layers rebuild the face or react, so their saturation is unsure, and a real face may go on reacting."}, {"member": "Ni(dmap)2", "note": "No temperature can be given in RPBE. With shared crowding, none. Any metal from the precursor by itself grows at this compound face's rates, though it would soon cover the face, so such growth may be false. The precursor's carbon has no sink in the model's main runs, so any that stays shuts the face, and limits the growth by assumption. A lack of deposition by the precursor alone, or a window's upper end, is therefore no sign that it's stable. In the other limit, if its carbon can also become graphite with no barrier, which may be too easy, the precursor alone still stops up to 650 °C in rev-vdW-DF2. Other residues, or fragments that don't reach bare C, can still shut the face, so that is no sign of stability either. Near or below the simulated amounts of O*, DFT's layers rebuild the face or react, so their saturation is unsure, and a real face may go on reacting.", "rev-vdW-DF2": 823.0, "r²SCAN+rVV10": 898.0, "optB88-vdW": 848.0}, {"member": "Ni(iPr-amd)2", "note": "No temperature can be given in RPBE. With shared crowding, 773 K. Any metal from the precursor by itself grows at this compound face's rates, though it would soon cover the face, so such growth may be false. As the precursor lands, a ligand already lets go of much of its hold on the metal, so its binding includes that, and its first barriers aren't those of the whole molecule. Whether a search finds such a form is partly chance, and can make similar precursors' binding differ by over 2 eV. The precursor's carbon has no sink in the model's main runs, so any that stays shuts the face, and limits the growth by assumption. A lack of deposition by the precursor alone, or a window's upper end, is therefore no sign that it's stable. Only bare C atoms and chains become graphite, so any other fragments can jam the face, and delay that by over 100 K."}, {"member": "Ni(iPr-dad)2", "note": "No temperature can be given in RPBE. With shared crowding, 723 K. Any metal from the precursor by itself grows at this compound face's rates, though it would soon cover the face, so such growth may be false. The precursor's carbon has no sink in the model's main runs, so any that stays shuts the face, and limits the growth by assumption. A lack of deposition by the precursor alone, or a window's upper end, is therefore no sign that it's stable. In the other limit, if its carbon can also become graphite with no barrier, which may be too easy, the precursor alone first goes on depositing at 400 °C in rev-vdW-DF2. Only bare C atoms and chains become graphite, so any other fragments can jam the face, and delay that by over 100 K.", "r²SCAN+rVV10": 698.0}, {"member": "Ni(tmeda)Cl2", "note": "With shared crowding, 898 K. Any metal from the precursor by itself grows at this compound face's rates, though it would soon cover the face, so such growth may be false. The precursor's carbon has no sink in the model's main runs, so any that stays shuts the face, and limits the growth by assumption. A lack of deposition by the precursor alone, or a window's upper end, is therefore no sign that it's stable. In the other limit, if its carbon can also become graphite with no barrier, which may be too easy, the precursor alone first goes on depositing at 575 °C in rev-vdW-DF2. Only bare C atoms and chains become graphite, so any other fragments can jam the face, and delay that by over 100 K. Each functional takes free Ni(tmeda)Cl2 at its own lowest spin, with 0 unpaired electrons in rev-vdW-DF2, but 2 in r²SCAN+rVV10 and 2 in RPBE. On the face they all began from rev-vdW-DF2's spin, so one that favours another may bind it too weakly, by up to several tenths of an eV. Near or below the simulated amounts of Ni* and Cl*, DFT's layers rebuild the face or react, so their saturation is unsure, and a real face may go on reacting.", "rev-vdW-DF2": 848.0, "r²SCAN+rVV10": 848.0, "optB88-vdW": 848.0, "RPBE": 723.0}, {"member": "NiCl2", "note": "For this halide the functionals may err downhill. rev-vdW-DF2's enthalpy of NiCl2(g) → Ni(s) + Cl2(g) at 25 °C is 0.29 eV, 63% under CCSD(T)'s 0.78 (which uses the metal's measured sublimation), and optB88-vdW's is near it. So their growth, above all by the precursor alone, may be false or begin too cold. Any metal from the precursor by itself grows at this compound face's rates, though it would soon cover the face, so such growth may be false. In rev-vdW-DF2 NiCl2's dose is over 10,000 times its vapour pressure at 50 to 275 °C, so it would probably just condense there. The model doesn't let it, so any growth there may be false. Near or below the simulated amounts of Ni* and Cl*, DFT's layers rebuild the face or react, so their saturation is unsure, and a real face may go on reacting.", "r²SCAN+rVV10": 923.0, "RPBE": 898.0}, {"member": "NiCp(NO)", "note": "No temperature can be given in r²SCAN+rVV10, optB88-vdW and RPBE. Any metal from the precursor by itself grows at this compound face's rates, though it would soon cover the face, so such growth may be false. The precursor's carbon has no sink in the model's main runs, so any that stays shuts the face, and limits the growth by assumption. A lack of deposition by the precursor alone, or a window's upper end, is therefore no sign that it's stable. In the other limit, if its carbon can also become graphite with no barrier, which may be too easy, the precursor alone still stops up to 650 °C in rev-vdW-DF2. Other residues, or fragments that don't reach bare C, can still shut the face, so that is no sign of stability either. Near or below the simulated amounts of N* and O*, DFT's layers rebuild the face or react, so their saturation is unsure, and a real face may go on reacting.", "rev-vdW-DF2": 923.0}, {"member": "NiCp2", "note": "No temperature can be given in r²SCAN+rVV10 and RPBE. Any metal from the precursor by itself grows at this compound face's rates, though it would soon cover the face, so such growth may be false. The precursor's carbon has no sink in the model's main runs, so any that stays shuts the face, and limits the growth by assumption. A lack of deposition by the precursor alone, or a window's upper end, is therefore no sign that it's stable. In the other limit, if its carbon can also become graphite with no barrier, which may be too easy, the precursor alone first goes on depositing at 625 °C in rev-vdW-DF2. Only bare C atoms and chains become graphite, so any other fragments can jam the face, and delay that by over 100 K.", "rev-vdW-DF2": 923.0, "optB88-vdW": 898.0}]}, {"quantity": "the lowest temperature at which one dose of the precursor by itself leaves a C atom a nm² in broken ligands, in K", "methods_and_checks": ["Our own mean-field simulations of thermal ALD on one face of the film, every 25 °C from 50 to 650 °C, with rate constants from plane-wave DFT: rev-vdW-DF2's structures and vibrations, and each functional's single points. Doses are 10 Pa of the precursor for 2 s and 100 Pa of each co-reactant for 10 s. optB88-vdW is close kin to rev-vdW-DF2, and RPBE has no dispersion, which can give a molecule a false barrier to landing. The model has only the film's own surface and buries free carbon only where a quantity says so, so it can miss the decomposition that ends a real window. It assumes that by-products never return, so that an uphill cycle can run, that a dose of Si or B limits itself, and that just one layer of a compound film can react in a cycle, and mixes freely. It also assumes that H and a co-reactant's own species don't crowd the precursor's, though in DFT's layers they do. Many windows rest on that, so a note gives rev-vdW-DF2's value with shared crowding where it differs. Each cycle has its own list of steps, whose choice can change a carbon-bearing precursor's growth hundreds of times, and decide whether there is any. A full layer can jam, since a step's products need their whole size in it, which can give a false lack of growth. Growth can be very sensitive to those sizes: making one residue 7% smaller cut one cycle's a hundredfold, and giving fragments that differ only in H their own sizes, in place of one, moved some onsets by over 200 K, in several functionals alike. Growth counts as the film's where it's near its composition, the precursor doesn't go on depositing with its residues, and no one foreign solid stays favoured, with over one atom a nm² of its foreign elements on the face, through all the doses (in unlimited growth, the precursor's) of the last cycle, or of most of the last ones where they swing. One usually is after some dose, so a real film may be impure. Growth doesn't count as self-limited where a longer dose of the precursor, or of a co-reactant with Al or Zn, was found to raise the deposit steeply, to several layers. All four functionals put every checked deposition from a halide, a carbonyl or RuO4 too far uphill, by about half of its enthalpy's mean size, so a lack of growth, or etching, may be false even where they agree. This model missed our pass mark against published processes (70% of each outcome right, and temperatures within 50 K, better than guessing their median and 75% in order). So did an earlier version, whose cases guided its changes. It ran at its own doses, on flat faces, and is fitted to no case, but wasn't built blind to any. Growth counted, self-limited or not, at any temperature that the paper tried, unless one foreign solid stayed favoured. The figures are rev-vdW-DF2's. Its new cases are too few for a pass. Of 6 processes that grew the metal, it grew it in 3, but all of those are just old cases with one more dose. In 6 that grew an oxide or a nitride, it grew no metal, but nothing else either. For 7 precursors, its temperatures of decomposition were a mean 219 K from the published ones (42% of the absolute temperature; +162 K with its sign), or 120 K (23%; +40 K) if their carbon can become graphite, against 85 K for guessing their median. Many of the published ones are only upper bounds, and one is disputed. On the old cases, which are no test of the changes, it grew the metal in 19 of the 24 that did (RPBE in 4, and rev-vdW-DF2 in 2 if every adsorbate crowds every other), and wrongly in 3 of the 11 that didn't. It was off by 78 K (16%; +58 K) in 18 lowest reported temperatures of growth, against 47 K for guessing, and by 267 K (50%; +255 K) in 8 of decomposition, or 126 K (24%; +37 K) with graphite, against 86 K. Temperatures outside 50 to 650 °C count as those ends, and without graphite 9 of the 15 precursors didn't decompose below 650 °C. Most of the processes that grew the metal burn the ligands of Ru, Rh or Ir, and none confirms the model's growth from a chloride, or of a silicide or an aluminide. The model also missed our pass mark on published processes for Co, Cu, Ni, Pt, W and four nitrides, with no silicide or aluminide among them. They were listed beforehand, but the model was then changed after runs on closely related cycles, and a few weren't calculated. In rev-vdW-DF2 it grew the metal in 13 of 15 that did (7 if every adsorbate crowds every other, and 4 in RPBE), though two of those were only a Cu precursor's own decomposition. The count stayed at 13 until more of nitrogen's steps were added, which made it 14, but that came after these results had been seen, so the gain is no test. It grew the metal in just 2 of 12 more that had been set aside as poorer tests. It grew a conducting nitride in 2 of 10 that did, and only from 450 °C. Of 28 that gave an oxide, another nitride or nothing, it wrongly grew the conductor in 11 (4 with that crowding), and nothing in 14. With O₂ or O₃ as the only co-reactant, all 12 processes of Co, Cu, Ni and W really gave oxides, but it gave the metal in 7. It was off by a mean 122 K (23% of the absolute temperature; +89 K with its sign) in 11 lowest reported temperatures of growth, most of all on the nitrides, against 79 K for guessing their median. In 11 temperatures of decomposition, many only bounds and none on Cu or Ni, it was off by 264 K (51%; +264 K), or 135 K (26%; +84 K) with graphite, against 66 K. Those figures count as 650 °C the 2 that didn't grow below that, and the 7 that didn't decompose (1 with graphite)."], "members": [{"member": "Ni(CH2CHCH2)2", "note": "Perhaps lower in rev-vdW-DF2, r²SCAN+rVV10, optB88-vdW and RPBE. With shared crowding, 473 K. Any metal from the precursor by itself grows at this compound face's rates, though it would soon cover the face, so such growth may be false. The precursor's carbon has no sink in the model's main runs, so any that stays shuts the face, and limits the growth by assumption. A lack of deposition by the precursor alone, or a window's upper end, is therefore no sign that it's stable. In the other limit, if its carbon can also become graphite with no barrier, which may be too easy, the precursor alone first goes on depositing at 250 °C in rev-vdW-DF2. Only bare C atoms and chains become graphite, so any other fragments can jam the face, and delay that by over 100 K. Near or below the simulated amounts of Ni* and CH2CHCH2*, DFT's layers rebuild the face or react, so their saturation is unsure, and a real face may go on reacting.", "rev-vdW-DF2": 323.0, "r²SCAN+rVV10": 323.0, "optB88-vdW": 323.0, "RPBE": 323.0}, {"member": "Ni(CH2CHCH2)Cp", "note": "Perhaps lower in rev-vdW-DF2, r²SCAN+rVV10, optB88-vdW and RPBE. With shared crowding, 448 K. Any metal from the precursor by itself grows at this compound face's rates, though it would soon cover the face, so such growth may be false. The precursor's carbon has no sink in the model's main runs, so any that stays shuts the face, and limits the growth by assumption. A lack of deposition by the precursor alone, or a window's upper end, is therefore no sign that it's stable. In the other limit, if its carbon can also become graphite with no barrier, which may be too easy, the precursor alone first goes on depositing at 550 °C in rev-vdW-DF2. Only bare C atoms and chains become graphite, so any other fragments can jam the face, and delay that by over 100 K.", "rev-vdW-DF2": 323.0, "r²SCAN+rVV10": 323.0, "optB88-vdW": 323.0, "RPBE": 323.0}, {"member": "Ni(CO)4", "note": "None up to 923 K in rev-vdW-DF2, r²SCAN+rVV10, optB88-vdW and RPBE. Any metal from the precursor by itself grows at this compound face's rates, though it would soon cover the face, so such growth may be false. The precursor's carbon has no sink in the model's main runs, so any that stays shuts the face, and limits the growth by assumption. A lack of deposition by the precursor alone, or a window's upper end, is therefore no sign that it's stable. In the other limit, if its carbon can also become graphite with no barrier, which may be too easy, the precursor alone first goes on depositing at 275 °C in rev-vdW-DF2. Only bare C atoms and chains become graphite, so any other fragments can jam the face, and delay that by over 100 K. Near or below the simulated amounts of Ni*, DFT's layers rebuild the face or react, so their saturation is unsure, and a real face may go on reacting."}, {"member": "Ni(EtCp)2", "note": "None up to 923 K in RPBE. Perhaps lower in rev-vdW-DF2, r²SCAN+rVV10 and optB88-vdW. Any metal from the precursor by itself grows at this compound face's rates, though it would soon cover the face, so such growth may be false. The precursor's carbon has no sink in the model's main runs, so any that stays shuts the face, and limits the growth by assumption. A lack of deposition by the precursor alone, or a window's upper end, is therefore no sign that it's stable. In the other limit, if its carbon can also become graphite with no barrier, which may be too easy, the precursor alone first goes on depositing at 150 °C in rev-vdW-DF2. Only bare C atoms and chains become graphite, so any other fragments can jam the face, and delay that by over 100 K. Near or below the simulated amounts of Ni*, DFT's layers rebuild the face or react, so their saturation is unsure, and a real face may go on reacting.", "rev-vdW-DF2": 323.0, "r²SCAN+rVV10": 323.0, "optB88-vdW": 323.0}, {"member": "Ni(Me-amd)2", "note": "Perhaps lower in rev-vdW-DF2, r²SCAN+rVV10, optB88-vdW and RPBE. With shared crowding, 398 K. Any metal from the precursor by itself grows at this compound face's rates, though it would soon cover the face, so such growth may be false. As the precursor lands, a ligand already lets go of much of its hold on the metal, so its binding includes that, and its first barriers aren't those of the whole molecule. Whether a search finds such a form is partly chance, and can make similar precursors' binding differ by over 2 eV. The precursor's carbon has no sink in the model's main runs, so any that stays shuts the face, and limits the growth by assumption. A lack of deposition by the precursor alone, or a window's upper end, is therefore no sign that it's stable. In the other limit, if its carbon can also become graphite with no barrier, which may be too easy, the precursor alone first goes on depositing at 325 °C in rev-vdW-DF2. Only bare C atoms and chains become graphite, so any other fragments can jam the face, and delay that by over 100 K. Near or below the simulated amounts of Ni*, DFT's layers rebuild the face or react, so their saturation is unsure, and a real face may go on reacting.", "rev-vdW-DF2": 323.0, "r²SCAN+rVV10": 323.0, "optB88-vdW": 323.0, "RPBE": 323.0}, {"member": "Ni(acac)2", "note": "None up to 923 K in RPBE. Perhaps lower in rev-vdW-DF2, r²SCAN+rVV10 and optB88-vdW. The precursor's carbon has no sink in the model's main runs, so any that stays shuts the face, and limits the growth by assumption. A lack of deposition by the precursor alone, or a window's upper end, is therefore no sign that it's stable. In the other limit, if its carbon can also become graphite with no barrier, which may be too easy, the precursor alone still stops up to 650 °C in rev-vdW-DF2. Other residues, or fragments that don't reach bare C, can still shut the face, so that is no sign of stability either. Near or below the simulated amounts of O*, DFT's layers rebuild the face or react, so their saturation is unsure, and a real face may go on reacting.", "rev-vdW-DF2": 323.0, "r²SCAN+rVV10": 323.0, "optB88-vdW": 323.0}, {"member": "Ni(dmap)2", "note": "None up to 923 K in RPBE. Perhaps lower in rev-vdW-DF2, r²SCAN+rVV10 and optB88-vdW. With shared crowding, 473 K. Any metal from the precursor by itself grows at this compound face's rates, though it would soon cover the face, so such growth may be false. The precursor's carbon has no sink in the model's main runs, so any that stays shuts the face, and limits the growth by assumption. A lack of deposition by the precursor alone, or a window's upper end, is therefore no sign that it's stable. In the other limit, if its carbon can also become graphite with no barrier, which may be too easy, the precursor alone still stops up to 650 °C in rev-vdW-DF2. Other residues, or fragments that don't reach bare C, can still shut the face, so that is no sign of stability either. Near or below the simulated amounts of O*, DFT's layers rebuild the face or react, so their saturation is unsure, and a real face may go on reacting.", "rev-vdW-DF2": 323.0, "r²SCAN+rVV10": 323.0, "optB88-vdW": 323.0}, {"member": "Ni(iPr-amd)2", "note": "None up to 923 K in RPBE. Any metal from the precursor by itself grows at this compound face's rates, though it would soon cover the face, so such growth may be false. As the precursor lands, a ligand already lets go of much of its hold on the metal, so its binding includes that, and its first barriers aren't those of the whole molecule. Whether a search finds such a form is partly chance, and can make similar precursors' binding differ by over 2 eV. The precursor's carbon has no sink in the model's main runs, so any that stays shuts the face, and limits the growth by assumption. A lack of deposition by the precursor alone, or a window's upper end, is therefore no sign that it's stable. Only bare C atoms and chains become graphite, so any other fragments can jam the face, and delay that by over 100 K."}, {"member": "Ni(iPr-dad)2", "note": "None up to 923 K in RPBE. With shared crowding, 448 K. Any metal from the precursor by itself grows at this compound face's rates, though it would soon cover the face, so such growth may be false. The precursor's carbon has no sink in the model's main runs, so any that stays shuts the face, and limits the growth by assumption. A lack of deposition by the precursor alone, or a window's upper end, is therefore no sign that it's stable. In the other limit, if its carbon can also become graphite with no barrier, which may be too easy, the precursor alone first goes on depositing at 400 °C in rev-vdW-DF2. Only bare C atoms and chains become graphite, so any other fragments can jam the face, and delay that by over 100 K.", "rev-vdW-DF2": 373.0, "r²SCAN+rVV10": 373.0, "optB88-vdW": 398.0}, {"member": "Ni(tmeda)Cl2", "note": "None up to 923 K in rev-vdW-DF2, r²SCAN+rVV10 and optB88-vdW. Any metal from the precursor by itself grows at this compound face's rates, though it would soon cover the face, so such growth may be false. The precursor's carbon has no sink in the model's main runs, so any that stays shuts the face, and limits the growth by assumption. A lack of deposition by the precursor alone, or a window's upper end, is therefore no sign that it's stable. In the other limit, if its carbon can also become graphite with no barrier, which may be too easy, the precursor alone first goes on depositing at 575 °C in rev-vdW-DF2. Only bare C atoms and chains become graphite, so any other fragments can jam the face, and delay that by over 100 K. Each functional takes free Ni(tmeda)Cl2 at its own lowest spin, with 0 unpaired electrons in rev-vdW-DF2, but 2 in r²SCAN+rVV10 and 2 in RPBE. On the face they all began from rev-vdW-DF2's spin, so one that favours another may bind it too weakly, by up to several tenths of an eV. Near or below the simulated amounts of Ni* and Cl*, DFT's layers rebuild the face or react, so their saturation is unsure, and a real face may go on reacting.", "RPBE": 923.0}, {"member": "NiCp(NO)", "note": "Perhaps lower in rev-vdW-DF2, r²SCAN+rVV10 and optB88-vdW. With shared crowding, 498 K. Any metal from the precursor by itself grows at this compound face's rates, though it would soon cover the face, so such growth may be false. The precursor's carbon has no sink in the model's main runs, so any that stays shuts the face, and limits the growth by assumption. A lack of deposition by the precursor alone, or a window's upper end, is therefore no sign that it's stable. In the other limit, if its carbon can also become graphite with no barrier, which may be too easy, the precursor alone still stops up to 650 °C in rev-vdW-DF2. Other residues, or fragments that don't reach bare C, can still shut the face, so that is no sign of stability either. Near or below the simulated amounts of N* and O*, DFT's layers rebuild the face or react, so their saturation is unsure, and a real face may go on reacting.", "rev-vdW-DF2": 323.0, "r²SCAN+rVV10": 323.0, "optB88-vdW": 323.0}, {"member": "NiCp2", "note": "None up to 923 K in RPBE. Perhaps lower in rev-vdW-DF2 and optB88-vdW. With shared crowding, 473 K. Any metal from the precursor by itself grows at this compound face's rates, though it would soon cover the face, so such growth may be false. The precursor's carbon has no sink in the model's main runs, so any that stays shuts the face, and limits the growth by assumption. A lack of deposition by the precursor alone, or a window's upper end, is therefore no sign that it's stable. In the other limit, if its carbon can also become graphite with no barrier, which may be too easy, the precursor alone first goes on depositing at 625 °C in rev-vdW-DF2. Only bare C atoms and chains become graphite, so any other fragments can jam the face, and delay that by over 100 K.", "rev-vdW-DF2": 323.0, "r²SCAN+rVV10": 348.0, "optB88-vdW": 323.0}]}, {"quantity": "the lowest temperature at which the precursor by itself goes on depositing if its carbon can also become graphite with no barrier, in K", "methods_and_checks": ["Our own mean-field simulations of thermal ALD on one face of the film, every 25 °C from 50 to 650 °C, with rate constants from plane-wave DFT: rev-vdW-DF2's structures and vibrations, and each functional's single points. Doses are 10 Pa of the precursor for 2 s and 100 Pa of each co-reactant for 10 s. optB88-vdW is close kin to rev-vdW-DF2, and RPBE has no dispersion, which can give a molecule a false barrier to landing. The model has only the film's own surface and buries free carbon only where a quantity says so, so it can miss the decomposition that ends a real window. It assumes that by-products never return, so that an uphill cycle can run, that a dose of Si or B limits itself, and that just one layer of a compound film can react in a cycle, and mixes freely. It also assumes that H and a co-reactant's own species don't crowd the precursor's, though in DFT's layers they do. Many windows rest on that, so a note gives rev-vdW-DF2's value with shared crowding where it differs. Each cycle has its own list of steps, whose choice can change a carbon-bearing precursor's growth hundreds of times, and decide whether there is any. A full layer can jam, since a step's products need their whole size in it, which can give a false lack of growth. Growth can be very sensitive to those sizes: making one residue 7% smaller cut one cycle's a hundredfold, and giving fragments that differ only in H their own sizes, in place of one, moved some onsets by over 200 K, in several functionals alike. Growth counts as the film's where it's near its composition, the precursor doesn't go on depositing with its residues, and no one foreign solid stays favoured, with over one atom a nm² of its foreign elements on the face, through all the doses (in unlimited growth, the precursor's) of the last cycle, or of most of the last ones where they swing. One usually is after some dose, so a real film may be impure. Growth doesn't count as self-limited where a longer dose of the precursor, or of a co-reactant with Al or Zn, was found to raise the deposit steeply, to several layers. All four functionals put every checked deposition from a halide, a carbonyl or RuO4 too far uphill, by about half of its enthalpy's mean size, so a lack of growth, or etching, may be false even where they agree. This model missed our pass mark against published processes (70% of each outcome right, and temperatures within 50 K, better than guessing their median and 75% in order). So did an earlier version, whose cases guided its changes. It ran at its own doses, on flat faces, and is fitted to no case, but wasn't built blind to any. Growth counted, self-limited or not, at any temperature that the paper tried, unless one foreign solid stayed favoured. The figures are rev-vdW-DF2's. Its new cases are too few for a pass. Of 6 processes that grew the metal, it grew it in 3, but all of those are just old cases with one more dose. In 6 that grew an oxide or a nitride, it grew no metal, but nothing else either. For 7 precursors, its temperatures of decomposition were a mean 219 K from the published ones (42% of the absolute temperature; +162 K with its sign), or 120 K (23%; +40 K) if their carbon can become graphite, against 85 K for guessing their median. Many of the published ones are only upper bounds, and one is disputed. On the old cases, which are no test of the changes, it grew the metal in 19 of the 24 that did (RPBE in 4, and rev-vdW-DF2 in 2 if every adsorbate crowds every other), and wrongly in 3 of the 11 that didn't. It was off by 78 K (16%; +58 K) in 18 lowest reported temperatures of growth, against 47 K for guessing, and by 267 K (50%; +255 K) in 8 of decomposition, or 126 K (24%; +37 K) with graphite, against 86 K. Temperatures outside 50 to 650 °C count as those ends, and without graphite 9 of the 15 precursors didn't decompose below 650 °C. Most of the processes that grew the metal burn the ligands of Ru, Rh or Ir, and none confirms the model's growth from a chloride, or of a silicide or an aluminide. The model also missed our pass mark on published processes for Co, Cu, Ni, Pt, W and four nitrides, with no silicide or aluminide among them. They were listed beforehand, but the model was then changed after runs on closely related cycles, and a few weren't calculated. In rev-vdW-DF2 it grew the metal in 13 of 15 that did (7 if every adsorbate crowds every other, and 4 in RPBE), though two of those were only a Cu precursor's own decomposition. The count stayed at 13 until more of nitrogen's steps were added, which made it 14, but that came after these results had been seen, so the gain is no test. It grew the metal in just 2 of 12 more that had been set aside as poorer tests. It grew a conducting nitride in 2 of 10 that did, and only from 450 °C. Of 28 that gave an oxide, another nitride or nothing, it wrongly grew the conductor in 11 (4 with that crowding), and nothing in 14. With O₂ or O₃ as the only co-reactant, all 12 processes of Co, Cu, Ni and W really gave oxides, but it gave the metal in 7. It was off by a mean 122 K (23% of the absolute temperature; +89 K with its sign) in 11 lowest reported temperatures of growth, most of all on the nitrides, against 79 K for guessing their median. In 11 temperatures of decomposition, many only bounds and none on Cu or Ni, it was off by 264 K (51%; +264 K), or 135 K (26%; +84 K) with graphite, against 66 K. Those figures count as 650 °C the 2 that didn't grow below that, and the 7 that didn't decompose (1 with graphite)."], "members": [{"member": "Ni(CH2CHCH2)2", "note": "Any metal from the precursor by itself grows at this compound face's rates, though it would soon cover the face, so such growth may be false. The precursor's carbon has no sink in the model's main runs, so any that stays shuts the face, and limits the growth by assumption. A lack of deposition by the precursor alone, or a window's upper end, is therefore no sign that it's stable. In the other limit, if its carbon can also become graphite with no barrier, which may be too easy, the precursor alone first goes on depositing at 250 °C in rev-vdW-DF2. Only bare C atoms and chains become graphite, so any other fragments can jam the face, and delay that by over 100 K. Near or below the simulated amounts of Ni* and CH2CHCH2*, DFT's layers rebuild the face or react, so their saturation is unsure, and a real face may go on reacting.", "rev-vdW-DF2": 523.0, "r²SCAN+rVV10": 523.0, "optB88-vdW": 523.0, "RPBE": 498.0}, {"member": "Ni(CH2CHCH2)Cp", "note": "No temperature can be given in RPBE. Any metal from the precursor by itself grows at this compound face's rates, though it would soon cover the face, so such growth may be false. The precursor's carbon has no sink in the model's main runs, so any that stays shuts the face, and limits the growth by assumption. A lack of deposition by the precursor alone, or a window's upper end, is therefore no sign that it's stable. In the other limit, if its carbon can also become graphite with no barrier, which may be too easy, the precursor alone first goes on depositing at 550 °C in rev-vdW-DF2. Only bare C atoms and chains become graphite, so any other fragments can jam the face, and delay that by over 100 K.", "rev-vdW-DF2": 823.0, "r²SCAN+rVV10": 873.0, "optB88-vdW": 848.0}, {"member": "Ni(CO)4", "note": "No temperature can be given in RPBE. With shared crowding, none. Any metal from the precursor by itself grows at this compound face's rates, though it would soon cover the face, so such growth may be false. The precursor's carbon has no sink in the model's main runs, so any that stays shuts the face, and limits the growth by assumption. A lack of deposition by the precursor alone, or a window's upper end, is therefore no sign that it's stable. In the other limit, if its carbon can also become graphite with no barrier, which may be too easy, the precursor alone first goes on depositing at 275 °C in rev-vdW-DF2. Only bare C atoms and chains become graphite, so any other fragments can jam the face, and delay that by over 100 K. Near or below the simulated amounts of Ni*, DFT's layers rebuild the face or react, so their saturation is unsure, and a real face may go on reacting.", "optB88-vdW": 498.0}, {"member": "Ni(EtCp)2", "note": "No temperature can be given in RPBE. With shared crowding, none. Any metal from the precursor by itself grows at this compound face's rates, though it would soon cover the face, so such growth may be false. The precursor's carbon has no sink in the model's main runs, so any that stays shuts the face, and limits the growth by assumption. A lack of deposition by the precursor alone, or a window's upper end, is therefore no sign that it's stable. In the other limit, if its carbon can also become graphite with no barrier, which may be too easy, the precursor alone first goes on depositing at 150 °C in rev-vdW-DF2. Only bare C atoms and chains become graphite, so any other fragments can jam the face, and delay that by over 100 K. Near or below the simulated amounts of Ni*, DFT's layers rebuild the face or react, so their saturation is unsure, and a real face may go on reacting.", "rev-vdW-DF2": 423.0, "optB88-vdW": 398.0}, {"member": "Ni(Me-amd)2", "note": "With shared crowding, 748 K. Any metal from the precursor by itself grows at this compound face's rates, though it would soon cover the face, so such growth may be false. As the precursor lands, a ligand already lets go of much of its hold on the metal, so its binding includes that, and its first barriers aren't those of the whole molecule. Whether a search finds such a form is partly chance, and can make similar precursors' binding differ by over 2 eV. The precursor's carbon has no sink in the model's main runs, so any that stays shuts the face, and limits the growth by assumption. A lack of deposition by the precursor alone, or a window's upper end, is therefore no sign that it's stable. In the other limit, if its carbon can also become graphite with no barrier, which may be too easy, the precursor alone first goes on depositing at 325 °C in rev-vdW-DF2. Only bare C atoms and chains become graphite, so any other fragments can jam the face, and delay that by over 100 K. Near or below the simulated amounts of Ni*, DFT's layers rebuild the face or react, so their saturation is unsure, and a real face may go on reacting."}, {"member": "Ni(acac)2", "note": "No temperature can be given in rev-vdW-DF2, r²SCAN+rVV10, optB88-vdW and RPBE. The precursor's carbon has no sink in the model's main runs, so any that stays shuts the face, and limits the growth by assumption. A lack of deposition by the precursor alone, or a window's upper end, is therefore no sign that it's stable. In the other limit, if its carbon can also become graphite with no barrier, which may be too easy, the precursor alone still stops up to 650 °C in rev-vdW-DF2. Other residues, or fragments that don't reach bare C, can still shut the face, so that is no sign of stability either. Near or below the simulated amounts of O*, DFT's layers rebuild the face or react, so their saturation is unsure, and a real face may go on reacting."}, {"member": "Ni(dmap)2", "note": "No temperature can be given in rev-vdW-DF2, r²SCAN+rVV10, optB88-vdW and RPBE. Any metal from the precursor by itself grows at this compound face's rates, though it would soon cover the face, so such growth may be false. The precursor's carbon has no sink in the model's main runs, so any that stays shuts the face, and limits the growth by assumption. A lack of deposition by the precursor alone, or a window's upper end, is therefore no sign that it's stable. In the other limit, if its carbon can also become graphite with no barrier, which may be too easy, the precursor alone still stops up to 650 °C in rev-vdW-DF2. Other residues, or fragments that don't reach bare C, can still shut the face, so that is no sign of stability either. Near or below the simulated amounts of O*, DFT's layers rebuild the face or react, so their saturation is unsure, and a real face may go on reacting."}, {"member": "Ni(iPr-amd)2", "note": "No temperature can be given in RPBE. With shared crowding, none. Any metal from the precursor by itself grows at this compound face's rates, though it would soon cover the face, so such growth may be false. As the precursor lands, a ligand already lets go of much of its hold on the metal, so its binding includes that, and its first barriers aren't those of the whole molecule. Whether a search finds such a form is partly chance, and can make similar precursors' binding differ by over 2 eV. The precursor's carbon has no sink in the model's main runs, so any that stays shuts the face, and limits the growth by assumption. A lack of deposition by the precursor alone, or a window's upper end, is therefore no sign that it's stable. Only bare C atoms and chains become graphite, so any other fragments can jam the face, and delay that by over 100 K."}, {"member": "Ni(iPr-dad)2", "note": "No temperature can be given in RPBE. With shared crowding, none. Any metal from the precursor by itself grows at this compound face's rates, though it would soon cover the face, so such growth may be false. The precursor's carbon has no sink in the model's main runs, so any that stays shuts the face, and limits the growth by assumption. A lack of deposition by the precursor alone, or a window's upper end, is therefore no sign that it's stable. In the other limit, if its carbon can also become graphite with no barrier, which may be too easy, the precursor alone first goes on depositing at 400 °C in rev-vdW-DF2. Only bare C atoms and chains become graphite, so any other fragments can jam the face, and delay that by over 100 K.", "r²SCAN+rVV10": 698.0}, {"member": "Ni(tmeda)Cl2", "note": "With shared crowding, 898 K. Any metal from the precursor by itself grows at this compound face's rates, though it would soon cover the face, so such growth may be false. The precursor's carbon has no sink in the model's main runs, so any that stays shuts the face, and limits the growth by assumption. A lack of deposition by the precursor alone, or a window's upper end, is therefore no sign that it's stable. In the other limit, if its carbon can also become graphite with no barrier, which may be too easy, the precursor alone first goes on depositing at 575 °C in rev-vdW-DF2. Only bare C atoms and chains become graphite, so any other fragments can jam the face, and delay that by over 100 K. Each functional takes free Ni(tmeda)Cl2 at its own lowest spin, with 0 unpaired electrons in rev-vdW-DF2, but 2 in r²SCAN+rVV10 and 2 in RPBE. On the face they all began from rev-vdW-DF2's spin, so one that favours another may bind it too weakly, by up to several tenths of an eV. Near or below the simulated amounts of Ni* and Cl*, DFT's layers rebuild the face or react, so their saturation is unsure, and a real face may go on reacting.", "rev-vdW-DF2": 848.0, "r²SCAN+rVV10": 848.0, "optB88-vdW": 848.0, "RPBE": 723.0}, {"member": "NiCp(NO)", "note": "No temperature can be given in rev-vdW-DF2, optB88-vdW and RPBE. With shared crowding, 898 K. Any metal from the precursor by itself grows at this compound face's rates, though it would soon cover the face, so such growth may be false. The precursor's carbon has no sink in the model's main runs, so any that stays shuts the face, and limits the growth by assumption. A lack of deposition by the precursor alone, or a window's upper end, is therefore no sign that it's stable. In the other limit, if its carbon can also become graphite with no barrier, which may be too easy, the precursor alone still stops up to 650 °C in rev-vdW-DF2. Other residues, or fragments that don't reach bare C, can still shut the face, so that is no sign of stability either. Near or below the simulated amounts of N* and O*, DFT's layers rebuild the face or react, so their saturation is unsure, and a real face may go on reacting.", "r²SCAN+rVV10": 923.0}, {"member": "NiCp2", "note": "No temperature can be given in r²SCAN+rVV10 and RPBE. With shared crowding, none. Any metal from the precursor by itself grows at this compound face's rates, though it would soon cover the face, so such growth may be false. The precursor's carbon has no sink in the model's main runs, so any that stays shuts the face, and limits the growth by assumption. A lack of deposition by the precursor alone, or a window's upper end, is therefore no sign that it's stable. In the other limit, if its carbon can also become graphite with no barrier, which may be too easy, the precursor alone first goes on depositing at 625 °C in rev-vdW-DF2. Only bare C atoms and chains become graphite, so any other fragments can jam the face, and delay that by over 100 K.", "rev-vdW-DF2": 898.0, "optB88-vdW": 898.0}]}, {"quantity": "the width of the film's window of self-limited growth up to 400 °C, in K (25 for each temperature in it)", "methods_and_checks": ["Our own mean-field simulations of thermal ALD on one face of the film, every 25 °C from 50 to 650 °C, with rate constants from plane-wave DFT: rev-vdW-DF2's structures and vibrations, and each functional's single points. Doses are 10 Pa of the precursor for 2 s and 100 Pa of each co-reactant for 10 s. optB88-vdW is close kin to rev-vdW-DF2, and RPBE has no dispersion, which can give a molecule a false barrier to landing. The model has only the film's own surface and buries free carbon only where a quantity says so, so it can miss the decomposition that ends a real window. It assumes that by-products never return, so that an uphill cycle can run, that a dose of Si or B limits itself, and that just one layer of a compound film can react in a cycle, and mixes freely. It also assumes that H and a co-reactant's own species don't crowd the precursor's, though in DFT's layers they do. Many windows rest on that, so a note gives rev-vdW-DF2's value with shared crowding where it differs. Each cycle has its own list of steps, whose choice can change a carbon-bearing precursor's growth hundreds of times, and decide whether there is any. A full layer can jam, since a step's products need their whole size in it, which can give a false lack of growth. Growth can be very sensitive to those sizes: making one residue 7% smaller cut one cycle's a hundredfold, and giving fragments that differ only in H their own sizes, in place of one, moved some onsets by over 200 K, in several functionals alike. Growth counts as the film's where it's near its composition, the precursor doesn't go on depositing with its residues, and no one foreign solid stays favoured, with over one atom a nm² of its foreign elements on the face, through all the doses (in unlimited growth, the precursor's) of the last cycle, or of most of the last ones where they swing. One usually is after some dose, so a real film may be impure. Growth doesn't count as self-limited where a longer dose of the precursor, or of a co-reactant with Al or Zn, was found to raise the deposit steeply, to several layers. All four functionals put every checked deposition from a halide, a carbonyl or RuO4 too far uphill, by about half of its enthalpy's mean size, so a lack of growth, or etching, may be false even where they agree. This model missed our pass mark against published processes (70% of each outcome right, and temperatures within 50 K, better than guessing their median and 75% in order). So did an earlier version, whose cases guided its changes. It ran at its own doses, on flat faces, and is fitted to no case, but wasn't built blind to any. Growth counted, self-limited or not, at any temperature that the paper tried, unless one foreign solid stayed favoured. The figures are rev-vdW-DF2's. Its new cases are too few for a pass. Of 6 processes that grew the metal, it grew it in 3, but all of those are just old cases with one more dose. In 6 that grew an oxide or a nitride, it grew no metal, but nothing else either. For 7 precursors, its temperatures of decomposition were a mean 219 K from the published ones (42% of the absolute temperature; +162 K with its sign), or 120 K (23%; +40 K) if their carbon can become graphite, against 85 K for guessing their median. Many of the published ones are only upper bounds, and one is disputed. On the old cases, which are no test of the changes, it grew the metal in 19 of the 24 that did (RPBE in 4, and rev-vdW-DF2 in 2 if every adsorbate crowds every other), and wrongly in 3 of the 11 that didn't. It was off by 78 K (16%; +58 K) in 18 lowest reported temperatures of growth, against 47 K for guessing, and by 267 K (50%; +255 K) in 8 of decomposition, or 126 K (24%; +37 K) with graphite, against 86 K. Temperatures outside 50 to 650 °C count as those ends, and without graphite 9 of the 15 precursors didn't decompose below 650 °C. Most of the processes that grew the metal burn the ligands of Ru, Rh or Ir, and none confirms the model's growth from a chloride, or of a silicide or an aluminide. The model also missed our pass mark on published processes for Co, Cu, Ni, Pt, W and four nitrides, with no silicide or aluminide among them. They were listed beforehand, but the model was then changed after runs on closely related cycles, and a few weren't calculated. In rev-vdW-DF2 it grew the metal in 13 of 15 that did (7 if every adsorbate crowds every other, and 4 in RPBE), though two of those were only a Cu precursor's own decomposition. The count stayed at 13 until more of nitrogen's steps were added, which made it 14, but that came after these results had been seen, so the gain is no test. It grew the metal in just 2 of 12 more that had been set aside as poorer tests. It grew a conducting nitride in 2 of 10 that did, and only from 450 °C. Of 28 that gave an oxide, another nitride or nothing, it wrongly grew the conductor in 11 (4 with that crowding), and nothing in 14. With O₂ or O₃ as the only co-reactant, all 12 processes of Co, Cu, Ni and W really gave oxides, but it gave the metal in 7. It was off by a mean 122 K (23% of the absolute temperature; +89 K with its sign) in 11 lowest reported temperatures of growth, most of all on the nitrides, against 79 K for guessing their median. In 11 temperatures of decomposition, many only bounds and none on Cu or Ni, it was off by 264 K (51%; +264 K), or 135 K (26%; +84 K) with graphite, against 66 K. Those figures count as 650 °C the 2 that didn't grow below that, and the 7 that didn't decompose (1 with graphite)."], "members": [{"member": "Ni(CH2CHCH2)2", "note": "Any metal from the precursor by itself grows at this compound face's rates, though it would soon cover the face, so such growth may be false. The precursor's carbon has no sink in the model's main runs, so any that stays shuts the face, and limits the growth by assumption. A lack of deposition by the precursor alone, or a window's upper end, is therefore no sign that it's stable. In the other limit, if its carbon can also become graphite with no barrier, which may be too easy, the precursor alone first goes on depositing at 250 °C in rev-vdW-DF2. Only bare C atoms and chains become graphite, so any other fragments can jam the face, and delay that by over 100 K. Growth counts as self-limited at 300 °C in optB88-vdW, though it's unlimited at a lower temperature. Only thresholds tell the two apart, so it may still rise in step with the dose. At 225 °C in RPBE, where no growth is given, Ni starts to deposit within 200 more cycles, though perhaps not as the pure film. A functional was run so long at one temperature at most, so growth may start late at others too. Near or below the simulated amounts of Ni*, CH2CHCH2* and Cl*, DFT's layers rebuild the face or react, so their saturation is unsure, and a real face may go on reacting.", "rev-vdW-DF2": 0.0, "r²SCAN+rVV10": 0.0, "optB88-vdW": 0.0, "RPBE": 0.0}, {"member": "Ni(CH2CHCH2)Cp", "note": "Any metal from the precursor by itself grows at this compound face's rates, though it would soon cover the face, so such growth may be false. The precursor's carbon has no sink in the model's main runs, so any that stays shuts the face, and limits the growth by assumption. A lack of deposition by the precursor alone, or a window's upper end, is therefore no sign that it's stable. In the other limit, if its carbon can also become graphite with no barrier, which may be too easy, the precursor alone first goes on depositing at 550 °C in rev-vdW-DF2. Only bare C atoms and chains become graphite, so any other fragments can jam the face, and delay that by over 100 K. Near or below the simulated amounts of Cl*, DFT's layers rebuild the face or react, so their saturation is unsure, and a real face may go on reacting.", "rev-vdW-DF2": 0.0, "r²SCAN+rVV10": 0.0, "optB88-vdW": 0.0, "RPBE": 0.0}, {"member": "Ni(CO)4", "note": "Any metal from the precursor by itself grows at this compound face's rates, though it would soon cover the face, so such growth may be false. The precursor's carbon has no sink in the model's main runs, so any that stays shuts the face, and limits the growth by assumption. A lack of deposition by the precursor alone, or a window's upper end, is therefore no sign that it's stable. In the other limit, if its carbon can also become graphite with no barrier, which may be too easy, the precursor alone first goes on depositing at 275 °C in rev-vdW-DF2. Only bare C atoms and chains become graphite, so any other fragments can jam the face, and delay that by over 100 K. Near or below the simulated amounts of Ni* and Cl*, DFT's layers rebuild the face or react, so their saturation is unsure, and a real face may go on reacting.", "rev-vdW-DF2": 0.0, "r²SCAN+rVV10": 0.0, "optB88-vdW": 0.0, "RPBE": 0.0}, {"member": "Ni(EtCp)2", "note": "Any metal from the precursor by itself grows at this compound face's rates, though it would soon cover the face, so such growth may be false. The precursor's carbon has no sink in the model's main runs, so any that stays shuts the face, and limits the growth by assumption. A lack of deposition by the precursor alone, or a window's upper end, is therefore no sign that it's stable. In the other limit, if its carbon can also become graphite with no barrier, which may be too easy, the precursor alone first goes on depositing at 150 °C in rev-vdW-DF2. Only bare C atoms and chains become graphite, so any other fragments can jam the face, and delay that by over 100 K. Growth counts as self-limited at 500 °C in r²SCAN+rVV10, though it's unlimited at a lower temperature. Only thresholds tell the two apart, so it may still rise in step with the dose. At 100 °C in optB88-vdW, where no growth is given, Ni starts to deposit within 200 more cycles, though perhaps not as the pure film. A functional was run so long at one temperature at most, so growth may start late at others too. Near or below the simulated amounts of Ni* and Cl*, DFT's layers rebuild the face or react, so their saturation is unsure, and a real face may go on reacting.", "rev-vdW-DF2": 0.0, "r²SCAN+rVV10": 0.0, "optB88-vdW": 0.0, "RPBE": 0.0}, {"member": "Ni(Me-amd)2", "note": "Any metal from the precursor by itself grows at this compound face's rates, though it would soon cover the face, so such growth may be false. As the precursor lands, a ligand already lets go of much of its hold on the metal, so its binding includes that, and its first barriers aren't those of the whole molecule. Whether a search finds such a form is partly chance, and can make similar precursors' binding differ by over 2 eV. The precursor's carbon has no sink in the model's main runs, so any that stays shuts the face, and limits the growth by assumption. A lack of deposition by the precursor alone, or a window's upper end, is therefore no sign that it's stable. In the other limit, if its carbon can also become graphite with no barrier, which may be too easy, the precursor alone first goes on depositing at 325 °C in rev-vdW-DF2. Only bare C atoms and chains become graphite, so any other fragments can jam the face, and delay that by over 100 K. Only thresholds tell the two apart, so it may still rise in step with the dose. In rev-vdW-DF2 at 400 °C a dose converts or removes nearly all of the main solid in the one layer within reach, so with a deeper reach it might go on. Near or below the simulated amounts of Ni* and Cl*, DFT's layers rebuild the face or react, so their saturation is unsure, and a real face may go on reacting.", "rev-vdW-DF2": 0.0, "r²SCAN+rVV10": 0.0, "optB88-vdW": 0.0, "RPBE": 0.0}, {"member": "Ni(PF3)4", "rev-vdW-DF2": 0.0, "r²SCAN+rVV10": 0.0, "optB88-vdW": 0.0, "RPBE": 0.0}, {"member": "Ni(acac)2", "note": "The precursor's carbon has no sink in the model's main runs, so any that stays shuts the face, and limits the growth by assumption. A lack of deposition by the precursor alone, or a window's upper end, is therefore no sign that it's stable. In the other limit, if its carbon can also become graphite with no barrier, which may be too easy, the precursor alone still stops up to 650 °C in rev-vdW-DF2. Other residues, or fragments that don't reach bare C, can still shut the face, so that is no sign of stability either. Near or below the simulated amounts of Cl* and O*, DFT's layers rebuild the face or react, so their saturation is unsure, and a real face may go on reacting.", "rev-vdW-DF2": 0.0, "r²SCAN+rVV10": 0.0, "optB88-vdW": 0.0, "RPBE": 0.0}, {"member": "Ni(dmap)2", "note": "Any metal from the precursor by itself grows at this compound face's rates, though it would soon cover the face, so such growth may be false. The precursor's carbon has no sink in the model's main runs, so any that stays shuts the face, and limits the growth by assumption. A lack of deposition by the precursor alone, or a window's upper end, is therefore no sign that it's stable. In the other limit, if its carbon can also become graphite with no barrier, which may be too easy, the precursor alone still stops up to 650 °C in rev-vdW-DF2. Other residues, or fragments that don't reach bare C, can still shut the face, so that is no sign of stability either. Near or below the simulated amounts of Cl* and O*, DFT's layers rebuild the face or react, so their saturation is unsure, and a real face may go on reacting.", "rev-vdW-DF2": 0.0, "r²SCAN+rVV10": 0.0, "optB88-vdW": 0.0, "RPBE": 0.0}, {"member": "Ni(iPr-amd)2", "note": "With shared crowding, 25 K. Any metal from the precursor by itself grows at this compound face's rates, though it would soon cover the face, so such growth may be false. As the precursor lands, a ligand already lets go of much of its hold on the metal, so its binding includes that, and its first barriers aren't those of the whole molecule. Whether a search finds such a form is partly chance, and can make similar precursors' binding differ by over 2 eV. The precursor's carbon has no sink in the model's main runs, so any that stays shuts the face, and limits the growth by assumption. A lack of deposition by the precursor alone, or a window's upper end, is therefore no sign that it's stable. Only bare C atoms and chains become graphite, so any other fragments can jam the face, and delay that by over 100 K. ", "rev-vdW-DF2": 0.0, "r²SCAN+rVV10": 0.0, "optB88-vdW": 0.0, "RPBE": 0.0}, {"member": "Ni(iPr-dad)2", "note": "Any metal from the precursor by itself grows at this compound face's rates, though it would soon cover the face, so such growth may be false. The precursor's carbon has no sink in the model's main runs, so any that stays shuts the face, and limits the growth by assumption. A lack of deposition by the precursor alone, or a window's upper end, is therefore no sign that it's stable. In the other limit, if its carbon can also become graphite with no barrier, which may be too easy, the precursor alone first goes on depositing at 400 °C in rev-vdW-DF2. Only bare C atoms and chains become graphite, so any other fragments can jam the face, and delay that by over 100 K. Near or below the simulated amounts of Cl*, DFT's layers rebuild the face or react, so their saturation is unsure, and a real face may go on reacting.", "rev-vdW-DF2": 0.0, "r²SCAN+rVV10": 0.0, "optB88-vdW": 0.0, "RPBE": 0.0}, {"member": "Ni(tmeda)Cl2", "note": "With shared crowding, 0 K. Any metal from the precursor by itself grows at this compound face's rates, though it would soon cover the face, so such growth may be false. The precursor's carbon has no sink in the model's main runs, so any that stays shuts the face, and limits the growth by assumption. A lack of deposition by the precursor alone, or a window's upper end, is therefore no sign that it's stable. In the other limit, if its carbon can also become graphite with no barrier, which may be too easy, the precursor alone first goes on depositing at 575 °C in rev-vdW-DF2. Only bare C atoms and chains become graphite, so any other fragments can jam the face, and delay that by over 100 K. Each functional takes free Ni(tmeda)Cl2 at its own lowest spin, with 0 unpaired electrons in rev-vdW-DF2, but 2 in r²SCAN+rVV10 and 2 in RPBE. On the face they all began from rev-vdW-DF2's spin, so one that favours another may bind it too weakly, by up to several tenths of an eV. In rev-vdW-DF2 at 250 to 400 °C a dose converts or removes nearly all of the main solid in the one layer within reach, so with a deeper reach it might go on. Near or below the simulated amounts of Ni* and Cl*, DFT's layers rebuild the face or react, so their saturation is unsure, and a real face may go on reacting.", "rev-vdW-DF2": 50.0, "optB88-vdW": 0.0, "RPBE": 0.0}, {"member": "NiCl2", "note": "For this halide the functionals may err downhill. rev-vdW-DF2's enthalpy of NiCl2(g) → Ni(s) + Cl2(g) at 25 °C is 0.29 eV, 63% under CCSD(T)'s 0.78 (which uses the metal's measured sublimation), and optB88-vdW's is near it. So their growth, above all by the precursor alone, may be false or begin too cold. Any metal from the precursor by itself grows at this compound face's rates, though it would soon cover the face, so such growth may be false. In rev-vdW-DF2 NiCl2's dose is over 10,000 times its vapour pressure at 50 to 275 °C, so it would probably just condense there. The model doesn't let it, so any growth there may be false. Whether the film grows up to 400 °C in rev-vdW-DF2 is reversed if a metal atom can join or leave the film with one halogen, as at a kink. In rev-vdW-DF2 at 275 to 400 °C a dose converts or removes nearly all of the main solid in the one layer within reach, so with a deeper reach it might go on. Near or below the simulated amounts of Ni* and Cl*, DFT's layers rebuild the face or react, so their saturation is unsure, and a real face may go on reacting.", "rev-vdW-DF2": 0.0, "r²SCAN+rVV10": 0.0, "optB88-vdW": 0.0, "RPBE": 0.0}, {"member": "NiCp(NO)", "note": "Any metal from the precursor by itself grows at this compound face's rates, though it would soon cover the face, so such growth may be false. The precursor's carbon has no sink in the model's main runs, so any that stays shuts the face, and limits the growth by assumption. A lack of deposition by the precursor alone, or a window's upper end, is therefore no sign that it's stable. In the other limit, if its carbon can also become graphite with no barrier, which may be too easy, the precursor alone still stops up to 650 °C in rev-vdW-DF2. Other residues, or fragments that don't reach bare C, can still shut the face, so that is no sign of stability either. Near or below the simulated amounts of Cl*, N* and O*, DFT's layers rebuild the face or react, so their saturation is unsure, and a real face may go on reacting.", "rev-vdW-DF2": 0.0, "r²SCAN+rVV10": 0.0, "optB88-vdW": 0.0, "RPBE": 0.0}, {"member": "NiCp2", "note": "Any metal from the precursor by itself grows at this compound face's rates, though it would soon cover the face, so such growth may be false. The precursor's carbon has no sink in the model's main runs, so any that stays shuts the face, and limits the growth by assumption. A lack of deposition by the precursor alone, or a window's upper end, is therefore no sign that it's stable. In the other limit, if its carbon can also become graphite with no barrier, which may be too easy, the precursor alone first goes on depositing at 625 °C in rev-vdW-DF2. Only bare C atoms and chains become graphite, so any other fragments can jam the face, and delay that by over 100 K. Near or below the simulated amounts of Cl*, DFT's layers rebuild the face or react, so their saturation is unsure, and a real face may go on reacting.", "rev-vdW-DF2": 0.0, "r²SCAN+rVV10": 0.0, "optB88-vdW": 0.0, "RPBE": 0.0}]}]}